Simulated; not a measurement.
{"series": "Core-level shifts of P in bulk 2H-MoS₂", "what_changes": "its site, its partner and the charge", "about": "These values are gathered from the members' own records, and the series may have further members that aren't given here. A pair of members is compared in the methods that have both. The methods disagree on it if two put it in opposite orders, each by more than any stated margin, and it's otherwise too close to tell if one is within that margin. Signs are counted likewise. A percentage is null where the mean size is within the margin. Agreement between methods doesn't show that they're right.", "quantities": [{"quantity": "its P 2p shift, against the line of P_S(-1) in the same crystal, in eV", "methods_and_checks": ["Each is a ΔSCF shift in VASP, with a whole core hole, on r²SCAN's structure in a cell of 120 sites, and is positive for a higher binding energy. A small v is a vacancy. This method missed its lab check: r²SCAN's shifts of hosts' atoms were a mean 56% off those measured for the same bonds at surfaces, at interfaces and in films, mostly too large at charged defects and too small at neutral ones, and its shifts of guests were 89% off. That of Si–H in silicon had the wrong sign, and no metal's line was checked. In our tests on a few gas molecules, the frozen core of this PAW file for P made P 2p shifts about 8% larger than all-electron ΔSCF's in PySCF."], "members": [{"member": "C_S–P_S(-1)", "note": "The P has 1 C at 2.10 Å and 3 Mo at 2.43 Å.", "r²SCAN": 0.75, "HSE06": 0.74, "PBEsol": 0.7}, {"member": "Cl_S–P_S(0)", "note": "The P has 3 Mo at 2.43 Å.", "r²SCAN": 0.47, "HSE06": 0.49, "PBEsol": 0.45}, {"member": "F_S–P_S(0)", "note": "The P has 3 Mo at 2.41 to 2.44 Å and 1 S at 3.12 Å.", "r²SCAN": 0.45, "HSE06": 0.46, "PBEsol": 0.43}, {"member": "N_S–P_S(0)", "note": "The P has 1 N at 2.02 Å and 3 Mo at 2.42 Å.", "r²SCAN": 1.72, "HSE06": 1.79, "PBEsol": 1.63}, {"member": "O_S–P_S(-1)", "note": "The P has 3 Mo at 2.44 Å and 1 O at 2.81 Å.", "r²SCAN": 0.0, "HSE06": 0.01, "PBEsol": 0.0}, {"member": "P_S–H_i(0)", "note": "The P has 1 H at 1.40 Å, 3 Mo at 2.37 Å and 1 S at 2.96 Å.", "r²SCAN": 1.61, "HSE06": 1.61, "PBEsol": 1.46}, {"member": "P_S–Re_Mo(0)", "note": "The P has 1 Re at 2.42 Å, 2 Mo at 2.44 Å and 2 S at 3.13 Å.", "r²SCAN": 0.69, "HSE06": 0.7, "PBEsol": 0.65}, {"member": "P_S–v_Mo(-3)", "note": "The P has 3 S at 2.08 to 2.60 Å and 2 Mo at 2.47 Å. In r²SCAN the core levels of the atoms far from P_S–v_Mo(-3) scatter by 0.15 eV, so its alignment is less sure, and any error in that moves all its shifts alike.", "r²SCAN": 0.66, "HSE06": 0.61, "PBEsol": 0.56}, {"member": "P_S–v_S(-1)", "note": "The P has 3 Mo at 2.40 to 2.46 Å and 2 S at 3.07 to 3.09 Å.", "r²SCAN": 0.04, "HSE06": 0.04, "PBEsol": 0.04}], "agreement": {"margin": 0.1, "all methods": {"on_each_member's_sign": {"agree": 7, "disagree": 0, "too_close_to_tell": 2}, "on_each_pair's_order": {"agree": 31, "disagree": 0, "too_close_to_tell": 5}}, "HSE06 against r²SCAN": {"on_each_member's_sign": {"agree": 7, "disagree": 0, "too_close_to_tell": 2}, "on_each_pair's_order": {"agree": 31, "disagree": 0, "too_close_to_tell": 5}, "mean_difference": 0.00667, "mean_absolute_difference_as_percent_of_the_mean_size": 2.8, "mean_absolute_difference_in_changes_between_members_as_percent_of_their_mean_size": 4.8}, "PBEsol against r²SCAN": {"on_each_member's_sign": {"agree": 7, "disagree": 0, "too_close_to_tell": 2}, "on_each_pair's_order": {"agree": 31, "disagree": 0, "too_close_to_tell": 5}, "mean_difference": -0.0522, "mean_absolute_difference_as_percent_of_the_mean_size": 7.4, "mean_absolute_difference_in_changes_between_members_as_percent_of_their_mean_size": 8.6}}}]}